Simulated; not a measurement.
{"series": "Selective deposition: SiH₂(NEt₂)₂ [bis(diethylamino)silane] on a layer of aniline on each surface", "what_changes": "the surface", "about": "These values are gathered from the members' own records, and the series may have further members that aren't given here. A pair of members is compared in the methods that have both. The methods disagree on it if two put it in opposite orders, each by more than any stated margin, and it's otherwise too close to tell if one is within that margin. Signs are counted likewise. A percentage is null where the mean size is within the margin. Agreement between methods doesn't show that they're right.", "quantities": [{"quantity": "the whole precursor's adsorption energy on the full layer, in eV", "methods_and_checks": ["Plane-wave PAW DFT on slabs in the DFT code. Learned potentials proposed the structures, r²SCAN+rVV10 converged them, and any other method is a single point on those. Energies have no zero-point terms. Each member has the fastest of its searched reactions, by transition-state theory at 250 °C and 10 Pa, so the sort can change along the series. A product can fall back until its by-product leaves, or until a further step uses it up, which is assumed to take a second. An H atom that splits off an arriving molecule on a metal is assumed not to return. The layer is one packing in a small periodic cell, on an ideal slab, and a missing molecule repeats in every cell. A real layer has a range of gaps, and boundaries and dirt, and can spread aside to make room. A co-reactant can also change it, as by hydrolysing a silane's remaining ligands. So these numbers don't say whether a real film grows. No barrier in a layer has been checked against a measurement. Forty cases on layers were searched again, from another seed and with twice the effort. In r²SCAN+rVV10, 76 bound states moved by 0.06 eV on average (5% of the binding), and three were lower by 0.2 to 0.9 eV. 126 reactions' tops moved by 0.15 eV (13% of their mean distance from the gas's level): 12 were lower by 0.2 to 1.3 eV, and 14 higher by 0.2 to 1.0. So the fastest rate at 250 °C moved over a hundredfold on 17 of 75 faces. Both searches share their potentials and their rules for sites, and can miss the same path. These are calculated steps on ideal slabs, and no forecast of whether or where a film grows, even where the methods agree. A rule that we built on such steps called 22 of 50 published cases of selective deposition rightly (44%), where always saying “no selectivity” gets 25."], "members": [{"member": "bare Mo(110)", "r²SCAN+rVV10": -0.78, "rev-vdW-DF2": -0.68, "optB88-vdW": -0.92}, {"member": "bare Ru(0001)", "r²SCAN+rVV10": -2.42, "rev-vdW-DF2": -1.91, "optB88-vdW": -1.94}, {"member": "bare W(110)", "r²SCAN+rVV10": -0.87, "rev-vdW-DF2": -0.76, "optB88-vdW": -1.03}]}, {"quantity": "the energy of the fastest reaction's top on the full layer, from the reactants, in eV", "methods_and_checks": ["Plane-wave PAW DFT on slabs in the DFT code. Learned potentials proposed the structures, r²SCAN+rVV10 converged them, and any other method is a single point on those. Energies have no zero-point terms. Each member has the fastest of its searched reactions, by transition-state theory at 250 °C and 10 Pa, so the sort can change along the series. A product can fall back until its by-product leaves, or until a further step uses it up, which is assumed to take a second. An H atom that splits off an arriving molecule on a metal is assumed not to return. The layer is one packing in a small periodic cell, on an ideal slab, and a missing molecule repeats in every cell. A real layer has a range of gaps, and boundaries and dirt, and can spread aside to make room. A co-reactant can also change it, as by hydrolysing a silane's remaining ligands. So these numbers don't say whether a real film grows. No barrier in a layer has been checked against a measurement. Forty cases on layers were searched again, from another seed and with twice the effort. In r²SCAN+rVV10, 76 bound states moved by 0.06 eV on average (5% of the binding), and three were lower by 0.2 to 0.9 eV. 126 reactions' tops moved by 0.15 eV (13% of their mean distance from the gas's level): 12 were lower by 0.2 to 1.3 eV, and 14 higher by 0.2 to 1.0. So the fastest rate at 250 °C moved over a hundredfold on 17 of 75 faces. Both searches share their potentials and their rules for sites, and can miss the same path. These are calculated steps on ideal slabs, and no forecast of whether or where a film grows, even where the methods agree. A rule that we built on such steps called 22 of 50 published cases of selective deposition rightly (44%), where always saying “no selectivity” gets 25."], "members": [{"member": "bare Mo(110)", "note": "[C₆H₅N]H* + SiH₂(NEt₂)₂ → [C₆H₅N]SiH₂(NEt₂)* + HNEt₂, where the inhibitor's group is in square brackets.", "r²SCAN+rVV10": 0.89, "rev-vdW-DF2": 0.92, "optB88-vdW": 0.7}, {"member": "bare Ru(0001)", "note": "SiH₂(NEt₂)₂ → SiH(NEt₂)₂* + H*.", "r²SCAN+rVV10": -2.39, "rev-vdW-DF2": -1.9, "optB88-vdW": -1.92}, {"member": "bare W(110)", "note": "SiH₂(NEt₂)₂ → SiH(NEt₂)₂* + H*. Its top is a constrained structure, and no saddle.", "r²SCAN+rVV10": -0.34, "rev-vdW-DF2": -0.14, "optB88-vdW": -0.39}]}, {"quantity": "the whole precursor's adsorption energy on the layer with one molecule missing, in eV", "methods_and_checks": ["Plane-wave PAW DFT on slabs in the DFT code. Learned potentials proposed the structures, r²SCAN+rVV10 converged them, and any other method is a single point on those. Energies have no zero-point terms. Each member has the fastest of its searched reactions, by transition-state theory at 250 °C and 10 Pa, so the sort can change along the series. A product can fall back until its by-product leaves, or until a further step uses it up, which is assumed to take a second. An H atom that splits off an arriving molecule on a metal is assumed not to return. The layer is one packing in a small periodic cell, on an ideal slab, and a missing molecule repeats in every cell. A real layer has a range of gaps, and boundaries and dirt, and can spread aside to make room. A co-reactant can also change it, as by hydrolysing a silane's remaining ligands. So these numbers don't say whether a real film grows. No barrier in a layer has been checked against a measurement. Forty cases on layers were searched again, from another seed and with twice the effort. In r²SCAN+rVV10, 76 bound states moved by 0.06 eV on average (5% of the binding), and three were lower by 0.2 to 0.9 eV. 126 reactions' tops moved by 0.15 eV (13% of their mean distance from the gas's level): 12 were lower by 0.2 to 1.3 eV, and 14 higher by 0.2 to 1.0. So the fastest rate at 250 °C moved over a hundredfold on 17 of 75 faces. Both searches share their potentials and their rules for sites, and can miss the same path. These are calculated steps on ideal slabs, and no forecast of whether or where a film grows, even where the methods agree. A rule that we built on such steps called 22 of 50 published cases of selective deposition rightly (44%), where always saying “no selectivity” gets 25."], "members": [{"member": "bare Mo(110)", "r²SCAN+rVV10": -3.0, "rev-vdW-DF2": -2.57, "optB88-vdW": -2.61}, {"member": "bare Ru(0001)", "note": "No sound bound state of the whole precursor was found, but a pose reacted as DFT relaxed it."}, {"member": "bare W(110)", "r²SCAN+rVV10": -2.65, "rev-vdW-DF2": -2.07, "optB88-vdW": -2.01}]}, {"quantity": "the energy of the fastest reaction's top on the layer with one molecule missing, from the reactants, in eV", "methods_and_checks": ["Plane-wave PAW DFT on slabs in the DFT code. Learned potentials proposed the structures, r²SCAN+rVV10 converged them, and any other method is a single point on those. Energies have no zero-point terms. Each member has the fastest of its searched reactions, by transition-state theory at 250 °C and 10 Pa, so the sort can change along the series. A product can fall back until its by-product leaves, or until a further step uses it up, which is assumed to take a second. An H atom that splits off an arriving molecule on a metal is assumed not to return. The layer is one packing in a small periodic cell, on an ideal slab, and a missing molecule repeats in every cell. A real layer has a range of gaps, and boundaries and dirt, and can spread aside to make room. A co-reactant can also change it, as by hydrolysing a silane's remaining ligands. So these numbers don't say whether a real film grows. No barrier in a layer has been checked against a measurement. Forty cases on layers were searched again, from another seed and with twice the effort. In r²SCAN+rVV10, 76 bound states moved by 0.06 eV on average (5% of the binding), and three were lower by 0.2 to 0.9 eV. 126 reactions' tops moved by 0.15 eV (13% of their mean distance from the gas's level): 12 were lower by 0.2 to 1.3 eV, and 14 higher by 0.2 to 1.0. So the fastest rate at 250 °C moved over a hundredfold on 17 of 75 faces. Both searches share their potentials and their rules for sites, and can miss the same path. These are calculated steps on ideal slabs, and no forecast of whether or where a film grows, even where the methods agree. A rule that we built on such steps called 22 of 50 published cases of selective deposition rightly (44%), where always saying “no selectivity” gets 25."], "members": [{"member": "bare Mo(110)", "note": "SiH₂(NEt₂)₂ → SiH(NEt₂)₂* + H*.", "r²SCAN+rVV10": -2.79, "rev-vdW-DF2": -2.38, "optB88-vdW": -2.42}, {"member": "bare Ru(0001)", "note": "SiH₂(NEt₂)₂ → SiH(NEt₂)₂* + H*. Its top is a constrained structure, and no saddle.", "r²SCAN+rVV10": -3.86, "rev-vdW-DF2": -3.27, "optB88-vdW": -3.22}, {"member": "bare W(110)", "note": "SiH₂(NEt₂)₂ → SiH(NEt₂)₂* + H*.", "r²SCAN+rVV10": -2.66, "rev-vdW-DF2": -2.1, "optB88-vdW": -2.03}]}]}